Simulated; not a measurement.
{"property": "wetting of a surface by a metal: the energies of its first pseudomorphic layers", "metal": "Al", "substrate": "Rh(110)", "series": ["Whole layers on Rh(110), by the metal", "Whole layers of Al, by the substrate"], "slab": "The slab was cut from the bulk crystal, and its lowest 3 atoms are held. Its cell has 11 atoms.", "method": "Plane-wave PAW DFT, with a dipole correction, a 18×13 k-mesh shifted off Γ and 0.15 eV of Gaussian smearing, from which the energies are extrapolated to none. r²SCAN+rVV10 (cutoff 450 eV) chose the structures. PBEsol (420 eV), rev-vdW-DF2 (420 eV) and RPBE (420 eV) relaxed those again wherever they give a value, with no wider search. Each of these has its own lattice constant. In the DFT code each final energy had a search for lower electronic states with collinear spins, which doesn't try every magnetic order. There is no spin–orbit, zero-point or thermal term, and no vibrations were calculated. The free atom is in each method's lowest state, which needn't be the real atom's.", "search": "Each layer has one atom in the face's smallest cell. It was relaxed from each deep hollow of the best stack so far. The stacks of two and three were also built whole on the clean slab, with each layer in either of its two deepest places, and relaxed. Each method then relaxed the best again from a shifted start with no symmetry, while the other places may be saddles. The buried layer began as the first, with its atom and the substrate's top one swapped. The face's smallest cell allows nothing with a longer period, such as a slightly denser or looser layer, a dislocation, a ripple, or an alloy or antiferromagnetic order within a layer, any of which could lie lower. The clean face is unreconstructed too, which favours wetting where the real one reconstructs.", "definitions": "A layer's energy is the best stack's with it less the best without it, for each atom, over the unstrained bulk metal. If the first is negative, a whole layer is lower than large islands on this bare surface, so the metal wets it in equilibrium. If it's positive, this pseudomorphic layer alone doesn't wet.", "known_errors": "This method missed our own mark against measurements. In r²SCAN+rVV10 the first layer's sign gave the observed growth in 29 of 35 pairs, and wrongly said 'wets' in 1 and 'does not wet' in 5, while guessing that metals alone are wetted gets 29. Most of the latter misses are cobalt's. Real growth needn't be in equilibrium, and no nitride or carbide was among those pairs. On twelve of their own faces, metals' layers, which should be zero, were within 0.04 eV of it (about 1% of their cohesive energies). The smallest cell can hold a layer that isn't stable. ", "doubts": ["Some of these results are doubtful; see the notes after them."], "layers'_energies_over_the_bulk_metal_eV": {"layer 1": {"r²SCAN+rVV10": -2.17, "PBEsol": -2.12, "rev-vdW-DF2": -2.09, "RPBE": -1.88}, "layer 2": {"r²SCAN+rVV10": -0.16, "PBEsol": -0.14, "rev-vdW-DF2": -0.16, "RPBE": -0.11}, "layer 3": {"r²SCAN+rVV10": -0.24, "PBEsol": -0.17, "rev-vdW-DF2": -0.19, "RPBE": -0.2}}, "agreement_on_the_sign": {"layer 1": "all 4 methods agree", "layer 2": "all 4 methods agree", "layer 3": "all 4 methods agree"}, "first_layer's_change_of_the_surface_energy_J_per_m2": {"r²SCAN+rVV10": -3.43, "PBEsol": -3.36, "rev-vdW-DF2": -3.26, "RPBE": -2.87}, "first_layer's_binding_against_free_atoms_eV": {"r²SCAN+rVV10": 5.91, "PBEsol": 5.93, "rev-vdW-DF2": 5.44, "RPBE": 5.04}, "first_layer_buried_under_the_substrate's_top_layer_over_lying_on_it_eV": {"r²SCAN+rVV10": 0.22, "PBEsol": 0.23, "rev-vdW-DF2": 0.21, "RPBE": 0.02}, "free_atom's_unpaired_electrons": {"r²SCAN+rVV10": 1.0, "PBEsol": 1.0, "rev-vdW-DF2": 1.0, "RPBE": 1.0}, "bulk_metal_cohesive_energy_eV": {"r²SCAN+rVV10": 3.74, "PBEsol": 3.81, "rev-vdW-DF2": 3.35, "RPBE": 3.16}, "in_r²SCAN+rVV10": {"surface_cell_ang": [[2.679, 0.0], [0.0, 3.788]], "bulk_metal": "fcc, with a = 3.990 Å", "principal_strains_of_the_layers_percent": {"against its own fcc (110)": [-5.0, -5.0]}, "clean_slab": {"work_function_eV": 4.58}, "with 1 layer": {"neighbours_beneath_from_the_first_layer_up": ["1 Rh at 2.49 Å and 4 Rh at 2.52 Å, and straight above Rh at a depth of 2.49 Å"], "bader_charges_from_the_first_layer_up_e": [1.64], "Hirshfeld_moments_from_the_first_layer_up_muB": [0.0], "work_function_eV": 3.97, "atoms_ang": ["Rh 0.000 0.000 2.000", "Rh 1.339 1.894 3.339", "Rh 0.000 0.000 4.679", "Rh 1.339 1.894 6.032", "Rh 0.000 0.000 7.337", "Rh 1.339 1.894 8.690", "Rh 0.000 0.000 10.024", "Rh 1.339 1.894 11.336", "Rh 0.000 0.000 12.715", "Rh 1.339 1.894 14.021", "Rh 0.000 0.000 15.536", "Al 1.339 1.894 16.513"]}, "with 2 layers": {"neighbours_beneath_from_the_first_layer_up": ["5 Rh at 2.54 Å, and straight above Rh at a depth of 2.54 Å", "1 Rh at 2.65 Å and 4 Al at 2.83 Å, and straight above Rh at a depth of 2.65 Å"], "bader_charges_from_the_first_layer_up_e": [1.72, 0.45], "Hirshfeld_moments_from_the_first_layer_up_muB": [0.0, 0.0], "work_function_eV": 4.5, "atoms_ang": ["Rh 0.000 0.000 2.000", "Rh 1.339 1.894 3.339", "Rh 0.000 0.000 4.679", "Rh 1.339 1.894 6.030", "Rh 0.000 0.000 7.338", "Rh 1.338 1.894 8.691", "Rh -0.001 0.000 10.016", "Rh 1.337 1.894 11.343", "Rh -0.002 0.000 12.718", "Rh 1.336 1.894 14.016", "Rh -0.004 0.000 15.529", "Al 1.335 1.894 16.560", "Al 2.674 3.788 18.180"]}, "with 3 layers": {"neighbours_beneath_from_the_first_layer_up": ["4 Rh at 2.52 Å and 1 Rh at 2.53 Å, and straight above Rh at a depth of 2.53 Å", "1 Rh at 2.53 Å and 4 Al at 2.79 Å, and straight above Rh at a depth of 2.53 Å", "4 Al at 2.74 Å and 1 Al at 3.00 Å, and straight above Al at a depth of 3.00 Å"], "bader_charges_from_the_first_layer_up_e": [1.81, 0.54, -0.06], "Hirshfeld_moments_from_the_first_layer_up_muB": [0.0, 0.0, 0.0], "work_function_eV": 4.31, "atoms_ang": ["Rh 0.000 0.000 2.000", "Rh 1.339 1.894 3.339", "Rh 0.000 0.000 4.679", "Rh 1.338 1.894 6.030", "Rh -0.002 0.000 7.339", "Rh 1.337 1.894 8.692", "Rh -0.002 0.000 10.016", "Rh 1.337 1.894 11.347", "Rh -0.003 0.000 12.721", "Rh 1.336 1.894 14.011", "Rh -0.001 0.000 15.560", "Al 1.338 1.894 16.545", "Al 2.677 3.788 18.090", "Al 4.016 5.682 19.543"]}, "with the buried layer": {"top_atoms_ang": ["Rh 0.000 0.000 12.712", "Rh 1.339 1.894 14.046", "Al 0.000 0.000 15.457", "Rh 1.339 1.894 16.604"]}}, "notes_on_the_results": {"doubts": ["The clean slab is magnetic in r²SCAN+rVV10, which may be an artefact, and the energies there include whatever of that magnetism the metal quenches."]}, "run_times": ["r²SCAN+rVV10 relaxation of a bulk metal in the DFT code, 2 runs (1 atoms): 7 to 9 s each on 8 vCPUs (AMD EPYC).", "r²SCAN+rVV10 relaxation of a clean slab (11 atoms): 296 s on 16 vCPUs (AMD EPYC).", "r²SCAN+rVV10 relaxation of whole layers, with the search for lower states, in the DFT code, 16 runs (12 to 14 atoms): 223 to 1,138 s each on 8 vCPUs (AMD EPYC, AMD EPYC 9755, Intel Xeon).", "r²SCAN+rVV10 relaxation of whole layers from a shifted start, with no symmetry, in the DFT code, 4 runs (12 to 14 atoms): 121 to 172 s each on 8 vCPUs (AMD EPYC).", "PBEsol relaxation of a bulk metal in the DFT code, 2 runs (1 atoms): 5 to 8 s each on 8 vCPUs (AMD EPYC).", "PBEsol relaxation of a clean slab (11 atoms): 32 s on 16 vCPUs (AMD EPYC).", "PBEsol relaxation of whole layers, with the search for lower states, in the DFT code, 4 runs (12 to 14 atoms): 81 to 106 s each on 8 vCPUs (AMD EPYC).", "PBEsol relaxation of whole layers from a shifted start, with no symmetry, in the DFT code, 4 runs (12 to 14 atoms): 42 to 44 s each on 8 vCPUs (AMD EPYC).", "rev-vdW-DF2 relaxation of a bulk metal in the DFT code, 2 runs (1 atoms): 6 to 8 s each on 8 vCPUs (AMD EPYC).", "rev-vdW-DF2 relaxation of a clean slab (11 atoms): 38 s on 16 vCPUs (AMD EPYC).", "rev-vdW-DF2 relaxation of whole layers, with the search for lower states, in the DFT code, 4 runs (12 to 14 atoms): 87 to 168 s each on 8 vCPUs (AMD EPYC, Intel Xeon).", "rev-vdW-DF2 relaxation of whole layers from a shifted start, with no symmetry, in the DFT code, 4 runs (12 to 14 atoms): 47 to 75 s each on 8 vCPUs (AMD EPYC).", "RPBE relaxation of a bulk metal in the DFT code, 2 runs (1 atoms): 6 to 8 s each on 8 vCPUs (AMD EPYC).", "RPBE relaxation of a clean slab (11 atoms): 40 s on 16 vCPUs (AMD EPYC).", "RPBE relaxation of whole layers, with the search for lower states, in the DFT code, 4 runs (12 to 14 atoms): 91 to 126 s each on 8 vCPUs (AMD EPYC).", "RPBE relaxation of whole layers from a shifted start, with no symmetry, in the DFT code, 4 runs (12 to 14 atoms): 46 to 52 s each on 8 vCPUs (AMD EPYC).", "r²SCAN+rVV10 single point of a clean slab, with the search for lower states, in the DFT code (11 atoms): 188 s on 16 vCPUs (AMD EPYC).", "r²SCAN+rVV10 states of a free atom in the DFT code (1 atoms): 222 s on 8 vCPUs (AMD EPYC).", "PBEsol single point of a clean slab, with the search for lower states, in the DFT code (11 atoms): 56 s on 16 vCPUs (AMD EPYC).", "PBEsol states of a free atom in the DFT code (1 atoms): 65 s on 8 vCPUs (AMD EPYC).", "rev-vdW-DF2 single point of a clean slab, with the search for lower states, in the DFT code (11 atoms): 64 s on 16 vCPUs (AMD EPYC).", "rev-vdW-DF2 states of a free atom in the DFT code (1 atoms): 147 s on 8 vCPUs (AMD EPYC).", "RPBE single point of a clean slab, with the search for lower states, in the DFT code (11 atoms): 69 s on 16 vCPUs (AMD EPYC).", "RPBE states of a free atom in the DFT code (1 atoms): 41 s on 8 vCPUs (AMD EPYC)."]}